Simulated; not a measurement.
{"series": "C at the Σ19 (116)[1-10] symmetric tilt boundary of bcc metals", "what_changes": "the host", "about": "These values are gathered from the members' own records, and the series may have further members that aren't given here. A pair of members is compared in the methods that have both. The methods disagree on it if two put it in opposite orders, each by more than any stated margin, and it's otherwise too close to tell if one is within that margin. Signs are counted likewise. A percentage is null where the mean size is within the margin. Agreement between methods doesn't show that they're right.", "quantities": [{"quantity": "segregation energy, in eV: the guest's lowest form at the boundary less its lowest in the bulk, so negative where it's bound", "methods_and_checks": ["r²SCAN relaxations, from a learned potential's search, with the other methods as single points on those structures, scaled to their own lattices. They're at 0 K, with one guest in a small periodic cell. In our tests on 14 cases in metals, twice the area moved the lowest segregation energy by 0.04 eV on average (6% of the mean size, and at most 0.20 eV), and the change in the work of separation by 0.05 eV on average (5% of the mean size, and at most 0.39 eV). Harder searches on other potentials found a form over 0.05 eV lower, in the bulk or at the boundary, in none of 40 random cases, and on the faces in 1 of 40. This sort missed its lab check, of segregation energies in metals. Differences between guests' enthalpies in one metal were off by 0.43 eV, or 139% of their measured size. The median of three of our higher-energy boundaries stood for a polycrystal. Ours is the lowest site's energy at 0 K, while a measurement is made hot, and averages over many sites."], "members": [{"member": "Mo", "r²SCAN": -2.5, "PBEsol": -2.54, "RPBE": -2.24}, {"member": "W", "r²SCAN": -2.85, "PBEsol": -2.83, "RPBE": -2.54}], "agreement": {"margin": 0.05, "all methods": {"on_each_member's_sign": {"agree": 2, "disagree": 0}, "on_each_pair's_order": {"agree": 1, "disagree": 0}}, "PBEsol against r²SCAN": {"on_each_member's_sign": {"agree": 2, "disagree": 0}, "on_each_pair's_order": {"agree": 1, "disagree": 0}, "mean_difference": -0.01, "mean_absolute_difference_as_percent_of_the_mean_size": 1.1, "mean_absolute_difference_in_changes_between_members_as_percent_of_their_mean_size": 17.1}, "RPBE against r²SCAN": {"on_each_member's_sign": {"agree": 2, "disagree": 0}, "on_each_pair's_order": {"agree": 1, "disagree": 0}, "mean_difference": 0.285, "mean_absolute_difference_as_percent_of_the_mean_size": 10.7, "mean_absolute_difference_in_changes_between_members_as_percent_of_their_mean_size": 14.3}}}, {"quantity": "change in the ideal work of separation, in eV for each guest, when the boundary is parted into two free faces, with the guest in its lowest form on or just under either face", "methods_and_checks": ["r²SCAN relaxations, from a learned potential's search, with the other methods as single points on those structures, scaled to their own lattices. They're at 0 K, with one guest in a small periodic cell. In our tests on 14 cases in metals, twice the area moved the lowest segregation energy by 0.04 eV on average (6% of the mean size, and at most 0.20 eV), and the change in the work of separation by 0.05 eV on average (5% of the mean size, and at most 0.39 eV). Harder searches on other potentials found a form over 0.05 eV lower, in the bulk or at the boundary, in none of 40 random cases, and on the faces in 1 of 40. This sort passed its lab check, of the sign of a guest's effect on cohesion in metals. Most of those measurements are loose, and the size of the change is unchecked."], "members": [{"member": "Mo", "r²SCAN": -0.2, "PBEsol": -0.05, "RPBE": -0.21}, {"member": "W", "note": "In r²SCAN, on the faces, the cell without the guest is magnetic, which may be an artefact.", "r²SCAN": -0.76, "PBEsol": -0.64, "RPBE": -0.78}], "agreement": {"margin": 0.05, "all methods": {"on_each_member's_sign": {"agree": 1, "disagree": 0, "too_close_to_tell": 1}, "on_each_pair's_order": {"agree": 1, "disagree": 0}}, "PBEsol against r²SCAN": {"on_each_member's_sign": {"agree": 1, "disagree": 0, "too_close_to_tell": 1}, "on_each_pair's_order": {"agree": 1, "disagree": 0}, "mean_difference": 0.135, "mean_absolute_difference_as_percent_of_the_mean_size": 28.1, "mean_absolute_difference_in_changes_between_members_as_percent_of_their_mean_size": 5.4}, "RPBE against r²SCAN": {"on_each_member's_sign": {"agree": 2, "disagree": 0}, "on_each_pair's_order": {"agree": 1, "disagree": 0}, "mean_difference": -0.015, "mean_absolute_difference_as_percent_of_the_mean_size": 3.1, "mean_absolute_difference_in_changes_between_members_as_percent_of_their_mean_size": 1.8}}}]}